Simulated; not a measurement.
{"series": "Wet etching by HO₂⁻, keeping its O–O bond, with 3 further water molecules: Si–NH₂, with NH₂ or OH on the centre", "what_changes": "the number of OH groups on the centre", "about": "These values are gathered from the members' own records, and the series may have further members that aren't given here. A pair of members is compared in the methods that have both. The methods disagree on it if two put it in opposite orders, each by more than any stated margin, and it's otherwise too close to tell if one is within that margin. Signs are counted likewise. A percentage is null where the mean size is within the margin. Agreement between methods doesn't show that they're right.", "quantities": [{"quantity": "the free-energy barrier at 25 °C, in kJ/mol, as the largest rise from the separate reactants, their complex or an intermediate", "methods_and_checks": ["Each cluster is a free molecule, whose name gives the bond that breaks after a dash, or as atoms 1 and 2 of its SMILES, and one step's rate isn't a film's etch rate. The functionals' values are def2-TZVPD single points by PySCF 2.15.1, in SMD water unless another continuum is named, on B3LYP-D4's structures, which a learned potential proposed, and with B3LYP-D4's vibrations. Any CCSD(T) is Psi4 1.11's DLPNO, with MP2's correction to the basis limit and ωB97M-V's solvation. The separate reactants are the cluster alone, and the etchant with its waters, each at 1 mol/L but for water, which is pure. Every method's barrier is along the path whose top is the lowest found by ωB97M-V, though it may start from a minimum beside that path, and every method's highest free energy is on that same path, which needn't be the lowest by the other methods. These calculations missed their check against measurements. ωB97M-V's barriers are 13 kJ/mol (17%) off on average for molecules in water, and order 49 of 53 clearly different pairs rightly, but its differences are about as far off as the measured ones are large. Against films' etch rates it's 27 kJ/mol (30%) off for Si, Ge and their compounds, and 44 (54%) too low for metals' oxides. It orders only 24 of 35 clear pairs of films rightly, and wrongly makes nitride faster than silica in dilute HF, and Ge slower than Si in H₂O₂."], "members": [{"member": "Si(NH₂)₃–NH₂", "note": "Associative.", "ωB97M-V": 63.0, "PBE0-D3(BJ)": 61.7, "r²SCAN-D4": 55.6, "LC-ωPBE-D3(BJ)": 66.4, "CCSD(T)": 66.4, "ωB97M-V in C-PCM": 75.0}, {"member": "Si(NH₂)₂(OH)–NH₂", "note": "Associative.", "ωB97M-V": 51.6, "PBE0-D3(BJ)": 51.8, "r²SCAN-D4": 45.6, "LC-ωPBE-D3(BJ)": 56.0, "CCSD(T)": 54.8, "ωB97M-V in C-PCM": 53.5}, {"member": "Si(NH₂)(OH)₂–NH₂", "note": "Associative.", "ωB97M-V": 46.3, "PBE0-D3(BJ)": 45.9, "r²SCAN-D4": 37.7, "LC-ωPBE-D3(BJ)": 51.5, "CCSD(T)": 48.0, "ωB97M-V in C-PCM": 43.8}], "agreement": {"margin": 4.0, "all methods": {"on_each_member's_sign": {"agree": 3, "disagree": 0}, "on_each_pair's_order": {"agree": 3, "disagree": 0}}, "PBE0-D3(BJ) against ωB97M-V": {"on_each_member's_sign": {"agree": 3, "disagree": 0}, "on_each_pair's_order": {"agree": 3, "disagree": 0}, "mean_difference": -0.5, "mean_absolute_difference_as_percent_of_the_mean_size": 1.2, "mean_absolute_difference_in_changes_between_members_as_percent_of_their_mean_size": 9.0}, "r²SCAN-D4 against ωB97M-V": {"on_each_member's_sign": {"agree": 3, "disagree": 0}, "on_each_pair's_order": {"agree": 3, "disagree": 0}, "mean_difference": -7.33, "mean_absolute_difference_as_percent_of_the_mean_size": 13.7, "mean_absolute_difference_in_changes_between_members_as_percent_of_their_mean_size": 15.6}, "LC-ωPBE-D3(BJ) against ωB97M-V": {"on_each_member's_sign": {"agree": 3, "disagree": 0}, "on_each_pair's_order": {"agree": 3, "disagree": 0}, "mean_difference": 4.33, "mean_absolute_difference_as_percent_of_the_mean_size": 8.1, "mean_absolute_difference_in_changes_between_members_as_percent_of_their_mean_size": 10.8}, "CCSD(T) against ωB97M-V": {"on_each_member's_sign": {"agree": 3, "disagree": 0}, "on_each_pair's_order": {"agree": 3, "disagree": 0}, "mean_difference": 2.77, "mean_absolute_difference_as_percent_of_the_mean_size": 5.2, "mean_absolute_difference_in_changes_between_members_as_percent_of_their_mean_size": 10.2}, "ωB97M-V in C-PCM against ωB97M-V": {"on_each_member's_sign": {"agree": 3, "disagree": 0}, "on_each_pair's_order": {"agree": 3, "disagree": 0}, "mean_difference": 3.8, "mean_absolute_difference_as_percent_of_the_mean_size": 10.2, "mean_absolute_difference_in_changes_between_members_as_percent_of_their_mean_size": 86.8}}}, {"quantity": "the path's highest free energy above the separate reactants at 25 °C, in kJ/mol", "methods_and_checks": ["Each cluster is a free molecule, whose name gives the bond that breaks after a dash, or as atoms 1 and 2 of its SMILES, and one step's rate isn't a film's etch rate. The functionals' values are def2-TZVPD single points by PySCF 2.15.1, in SMD water unless another continuum is named, on B3LYP-D4's structures, which a learned potential proposed, and with B3LYP-D4's vibrations. Any CCSD(T) is Psi4 1.11's DLPNO, with MP2's correction to the basis limit and ωB97M-V's solvation. The separate reactants are the cluster alone, and the etchant with its waters, each at 1 mol/L but for water, which is pure. Every method's barrier is along the path whose top is the lowest found by ωB97M-V, though it may start from a minimum beside that path, and every method's highest free energy is on that same path, which needn't be the lowest by the other methods. These calculations missed their check against measurements. ωB97M-V's barriers are 13 kJ/mol (17%) off on average for molecules in water, and order 49 of 53 clearly different pairs rightly, but its differences are about as far off as the measured ones are large. Against films' etch rates it's 27 kJ/mol (30%) off for Si, Ge and their compounds, and 44 (54%) too low for metals' oxides. It orders only 24 of 35 clear pairs of films rightly, and wrongly makes nitride faster than silica in dilute HF, and Ge slower than Si in H₂O₂."], "members": [{"member": "Si(NH₂)₃–NH₂", "ωB97M-V": 63.0, "PBE0-D3(BJ)": 61.7, "r²SCAN-D4": 55.6, "LC-ωPBE-D3(BJ)": 66.4, "CCSD(T)": 66.4, "ωB97M-V in C-PCM": 75.0}, {"member": "Si(NH₂)₂(OH)–NH₂", "ωB97M-V": 51.6, "PBE0-D3(BJ)": 51.8, "r²SCAN-D4": 45.6, "LC-ωPBE-D3(BJ)": 56.0, "CCSD(T)": 54.8, "ωB97M-V in C-PCM": 53.5}, {"member": "Si(NH₂)(OH)₂–NH₂", "ωB97M-V": 46.3, "PBE0-D3(BJ)": 45.9, "r²SCAN-D4": 37.7, "LC-ωPBE-D3(BJ)": 51.5, "CCSD(T)": 48.0, "ωB97M-V in C-PCM": 43.8}], "agreement": {"margin": 4.0, "all methods": {"on_each_member's_sign": {"agree": 3, "disagree": 0}, "on_each_pair's_order": {"agree": 3, "disagree": 0}}, "PBE0-D3(BJ) against ωB97M-V": {"on_each_member's_sign": {"agree": 3, "disagree": 0}, "on_each_pair's_order": {"agree": 3, "disagree": 0}, "mean_difference": -0.5, "mean_absolute_difference_as_percent_of_the_mean_size": 1.2, "mean_absolute_difference_in_changes_between_members_as_percent_of_their_mean_size": 9.0}, "r²SCAN-D4 against ωB97M-V": {"on_each_member's_sign": {"agree": 3, "disagree": 0}, "on_each_pair's_order": {"agree": 3, "disagree": 0}, "mean_difference": -7.33, "mean_absolute_difference_as_percent_of_the_mean_size": 13.7, "mean_absolute_difference_in_changes_between_members_as_percent_of_their_mean_size": 15.6}, "LC-ωPBE-D3(BJ) against ωB97M-V": {"on_each_member's_sign": {"agree": 3, "disagree": 0}, "on_each_pair's_order": {"agree": 3, "disagree": 0}, "mean_difference": 4.33, "mean_absolute_difference_as_percent_of_the_mean_size": 8.1, "mean_absolute_difference_in_changes_between_members_as_percent_of_their_mean_size": 10.8}, "CCSD(T) against ωB97M-V": {"on_each_member's_sign": {"agree": 3, "disagree": 0}, "on_each_pair's_order": {"agree": 3, "disagree": 0}, "mean_difference": 2.77, "mean_absolute_difference_as_percent_of_the_mean_size": 5.2, "mean_absolute_difference_in_changes_between_members_as_percent_of_their_mean_size": 10.2}, "ωB97M-V in C-PCM against ωB97M-V": {"on_each_member's_sign": {"agree": 3, "disagree": 0}, "on_each_pair's_order": {"agree": 3, "disagree": 0}, "mean_difference": 3.8, "mean_absolute_difference_as_percent_of_the_mean_size": 10.2, "mean_absolute_difference_in_changes_between_members_as_percent_of_their_mean_size": 86.8}}}]}